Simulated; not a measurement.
{"reaction": "Ti(N(CH3)2)4 + cyclo[NHSiH2NHSiH2] → Ti(cyclo[NSiH2NHSiH2])(N(CH3)2)3 + HN(CH3)2", "site": "cyclo[NHSiH2NHSiH2] stands for a silazane ring of two Si. The surface is silicon nitride.", "what": "Exchange. It breaks Ti–N and H–N, and makes Ti–N and H–N.", "about": "In area-selective deposition, unwanted growth often starts at a few sites or flaws of the surface that should stay bare. This is one first reaction at such a site, of a precursor, a fragment of one, an inhibitor, a co-reactant or a by-product. The second reactant is a small molecule that stands for one site of a surface, and its other groups only cap the bonds that would go on into the solid. It's free in the gas, so it lacks the solid's stiffness, crowding and neighbouring sites, and a cap that bends round and binds can set a value or a trend. Each molecule is taken as a monomer, though some dimerise, as many of Al's do. The entropies and rates are those of two free molecules, so they don't give a chance of sticking to a surface. The reaction was listed by rule, so the same pair may react faster in another way, and its molecules may never have been made. A complex may be held by a cap, and needn't be the lowest. Formulas show which atoms were joined at the start, and no multiple bonds.", "method": {"program": "PySCF 2.15.1, in Gaussian basis sets with density fitting. Elements beyond Kr have scalar-relativistic core potentials, and lighter ones no relativity.", "search": "The learned potential OrbMol-v2 searched each molecule's shapes, conformers and spins. It sought the path from random guesses with the bonds half made, and by drawing the free molecules together, and followed each saddle down on both sides. Isomers of one complex are taken to interconvert freely.", "structures": "The lowest few forms of each molecule and the lowest path's saddles were relaxed in ωB97X-D3(BJ), in def2-TZVP with def2-SVP on C and H. So were that path's intermediates, and the reactants' complex and the deepest one where the potential binds them by over 34 kJ/mol, in one whole spin. That functional also gave the harmonic vibrations (by finite differences), the dipoles, the Mayer bond orders and the Hirshfeld charges, whose free atoms are spherical, spin-restricted Hartree–Fock ones.", "energies": "Single points on those structures in def2-TZVPD, with no counterpoise correction. ωB97M-V is the main method, and each molecule has the spin that is lowest in it. Open shells are unrestricted, and so is a singlet saddle, pair's complex or molecule with a partly filled d shell, where ωB97X-D3(BJ) finds that lower. Those states were tested for stability only in that functional, from which the others start. The d⁰ molecules of Cr, Ru and Os were tested too, unless a doubt says otherwise, but are taken as open shells only where all four functionals prefer that by 8 kJ/mol or more, since exact exchange favours it. Other singlet molecules are restricted and untested. r²SCAN has no exact exchange, and usually puts barriers too low. Spin–orbit coupling is left out, but for the levels of free O, OH and halogen atoms, which are from separate first-order PBE0 runs in our DFT code.", "thermal_terms": "Ideal gases at 1 bar, of rigid rotors with unscaled harmonic vibrations, each in one conformer. The entropy of modes under about 100 cm⁻¹ is damped by Grimme's formula. All the methods share these terms.", "rates": "Transition-state theory from the free reactants over each saddle, with Eckart's tunnelling. That is in series with their meeting, as hard spheres 5 Å across, and with the products' parting, by detailed balance with such a meeting (or for a single product, with its falling apart at kT/h). They're forward rates, in the limit of high pressure, with any complex in a steady state. An error of 10 kJ/mol changes one eightfold at 300 °C. The shared entropies' error can be tenfold too, and isn't in the spread."}, "known_errors": ["Against measurements on small molecules, ωB97M-V missed three of our five marks. Its reaction enthalpies are off by 7 kJ/mol on average (8%) in 27 cases with no transition metal, which passed, and by 20 (24%) in 14 with one, which missed. Its 16 rates of abstraction are off threefold on average, which passed. Its 12 other rates are off twentyfold, and their changes between like cases by 106%, which missed. The worst are its only two of transition metals: Ti(NMe2)4 with NH3 is ten million times too slow, for no known reason, and Fe(CO)4 with H2, which changes spin, 20,000 times too fast. Its 20 activation energies are off by 7 kJ/mol (42%), which missed. In that order CCSD(T), which lacks that Ti case, is off by 6%, 16%, elevenfold, eightfold and 21%. Four more cases have no calculated rate. Nearly all the rates are of silanes and germanes, and none is of Mo, W, Ru, Rh or Ir, nor of an exchange between centres, a silylation, an addition to an oxo or a transfer of O.", "In 47 random cases with a rate, most of them small, a separate search from other random starts gave one over ten times higher in 1 (2%), by 300,000 times, and over ten times lower in 2.", "DFT refines only the potential's lowest saddle for a stage, unless that fails. ", "No site's model was checked against a measurement on a surface. So a small difference between two sites may be chance."], "molecules": {"Ti(N(CH3)2)4": {"spin": "singlet", "reacting_bonds": ["Ti–N 1.90 Å, order 0.96"], "dipole_D": 0.0, "symmetry_number": 2}, "cyclo[NHSiH2NHSiH2]": {"spin": "singlet", "reacting_bonds": ["H–N 1.00 Å, order 0.96"], "dipole_D": 0.0, "symmetry_number": 4}, "Ti(cyclo[NSiH2NHSiH2])(N(CH3)2)3": {"spin": "singlet", "reacting_bonds": ["Ti–N 1.93 Å, order 0.90"], "dipole_D": 1.0, "symmetry_number": 1}, "HN(CH3)2": {"spin": "singlet", "reacting_bonds": ["H–N 1.01 Å, order 0.98"], "dipole_D": 1.07, "symmetry_number": 1}}, "reaction_enthalpy_at_298_K_kJ_mol": {"ωB97M-V": -26.7, "PW6B95-D3(BJ)": -30.4, "PBE0-D3(BJ)": -28.3, "r²SCAN-D4": -24.3, "range": "6.1 kJ/mol, 22% of their mean size", "signs": "agree"}, "of_which_zero_point_kJ_mol": 5.0, "reaction_entropy_at_298_K_J_mol_K": 3.6, "ωB97M-V_reaction_free_energy_at_1_bar_kJ_mol": {"100 °C": -27.9, "200 °C": -27.8, "300 °C": -27.7, "400 °C": -27.5}, "paths": [{"whole_spin": "singlet", "tries": 224, "path": "The lowest found. A lower one may exist.", "stages": [{"saddle_between": "the reactants' complex and the products' complex, by descents on the potential, whose saddle is like this one", "imaginary_mode_cm-1": "1155i", "enthalpy_over_the_free_reactants_at_298_K_kJ_mol": {"ωB97M-V": 30.4, "PW6B95-D3(BJ)": 29.0, "PBE0-D3(BJ)": 21.0, "r²SCAN-D4": 22.6, "range": "9.4 kJ/mol, 37% of their mean size", "signs": "agree"}, "of_which_zero_point_kJ_mol": 1.5, "entropy_at_298_K_J_mol_K": -202.9, "parting": ["Ti–N 2.11 Å, order 0.62", "H–N 1.22 Å, order 0.49"], "forming": ["Ti–N 2.26 Å, order 0.42", "H–N 1.36 Å, order 0.36"], "other_bonds_between_the_two": ["Ti–H 2.10 Å, order 0.13"], "charge_on_the_first_reactants_atoms_e": 0.14, "structure_Å": "Ti 0.00 0.00 0.00; C 3.05 -0.25 0.69; H 3.84 -1.03 0.67; H 3.10 0.31 -0.26; H 3.31 0.46 1.50; N 1.74 -0.84 0.86; C 1.62 -1.56 2.12; H 0.62 -2.03 2.19; H 2.38 -2.35 2.22; H 1.72 -0.89 3.00; C -1.42 0.80 -2.54; H -1.49 0.33 -3.54; H -1.46 1.90 -2.68; H -2.30 0.50 -1.96; N -0.21 0.39 -1.86; C 1.00 0.74 -2.58; H 1.02 0.28 -3.59; H 1.89 0.36 -2.05; H 1.12 1.83 -2.70; C 1.04 2.02 1.92; H 1.20 1.09 2.48; H 0.36 2.65 2.52; H 2.00 2.56 1.85; N 0.48 1.75 0.61; C 0.17 2.98 -0.08; H -0.56 3.59 0.49; H -0.25 2.79 -1.07; H 1.08 3.61 -0.21; C -2.63 -1.21 0.53; H -2.26 -1.85 -0.27; H -2.82 -1.85 1.42; H -3.60 -0.80 0.21; N -1.70 -0.13 0.83; C -2.28 0.80 1.78; H -3.22 1.23 1.39; H -1.59 1.62 2.00; H -2.53 0.29 2.73; N -0.36 -4.17 -1.83; H -0.75 -4.94 -2.33; Si -0.03 -3.88 -0.16; H 1.18 -4.53 0.40; H -1.16 -4.18 0.77; N 0.21 -2.19 -0.53; H 1.21 -1.72 -0.03; Si -0.22 -2.47 -2.20; H 0.83 -2.12 -3.19; H -1.52 -1.94 -2.67"}], "lowest_complexes_found": [{"what": "the products' complex", "enthalpy_over_the_free_reactants_at_298_K_kJ_mol": {"ωB97M-V": -70.3, "PW6B95-D3(BJ)": -75.7, "PBE0-D3(BJ)": -70.9, "r²SCAN-D4": -63.5, "range": "12.2 kJ/mol, 17% of their mean size", "signs": "agree"}, "entropy_at_298_K_J_mol_K": -218.0, "parting": ["Ti–N 2.31 Å, order 0.41", "H–N 2.78 Å, order 0.00"], "forming": ["Ti–N 1.86 Å, order 1.14", "H–N 1.02 Å, order 0.91"], "other_bonds_between_the_two": ["Ti–Si 2.84 Å, order 0.15", "N–Si 2.03 Å, order 0.51"], "charge_on_the_first_reactants_atoms_e": 0.37}]}], "rates": {"°C": [100, 200, 300, 400], "log10_rate_constant_cm3_per_molecule_and_s": {"ωB97M-V": [-20.8, -19.8, -19.1, -18.6], "PW6B95-D3(BJ)": [-20.6, -19.7, -19.0, -18.5], "PBE0-D3(BJ)": [-19.5, -18.8, -18.3, -17.9], "r²SCAN-D4": [-19.7, -19.0, -18.4, -18.0], "range": [1.3, 1.0, 0.8, 0.7]}, "ωB97M-V_log10_chance_per_collision": [-11.3, -10.3, -9.7, -9.2], "ωB97M-V_limited_at_300_°C_by": "a saddle", "ωB97M-V_tunnelling_factor_at_the_highest_saddle": [2.5, 1.8, 1.5, 1.3]}, "doubts": ["Some of these results are doubtful; see the notes after them."], "notes_on_the_results": {"doubts": ["cyclo[NHSiH2NHSiH2] has an imaginary mode, of 164i cm⁻¹, which is counted as real. A lower structure may lie near."]}, "run_times": ["search over shapes, conformers and spins, with the learned potential OrbMol-v2, 2 runs (37 atoms): 112 to 235 s each on 16 vCPUs (AMD EPYC, Intel Xeon).", "ωB97X-D3(BJ) relaxations and vibrations, and single points in four functionals, in PySCF (37 atoms): 5,897 s on 16 vCPUs (Intel Xeon).", "search over shapes, conformers and spins, with the learned potential OrbMol-v2, 2 runs (10 atoms): 25 to 28 s each on 4 vCPUs (AMD EPYC).", "ωB97X-D3(BJ) relaxations and vibrations, and single points in four functionals, in PySCF (10 atoms): 187 s on 8 vCPUs (AMD EPYC).", "ωB97X-D3(BJ) relaxations and vibrations, and single points in four functionals, in PySCF (37 atoms): 3,879 s on 32 vCPUs (AMD EPYC).", "ωB97X-D3(BJ) relaxations and vibrations, and single points in four functionals, in PySCF (10 atoms): 95 s on 4 vCPUs (AMD EPYC).", "search for a reaction's path, with the learned potential OrbMol-v2 (47 atoms): 3,182 s on 16 vCPUs (AMD EPYC).", "ωB97X-D3(BJ) saddle search and vibrations, and single points in four functionals, in PySCF (47 atoms): 14,816 s on 32 vCPUs (Intel Xeon).", "ωB97X-D3(BJ) relaxation of a complex, its vibrations, and single points in four functionals, in PySCF (47 atoms): 21,050 s on 32 vCPUs (AMD EPYC).", "search for a reaction's path, with the learned potential OrbMol-v2 (47 atoms): 1,905 s on 32 vCPUs (AMD EPYC)."]}